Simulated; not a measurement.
{"material": "P4₂/m PdS(001) on Pm-3m PbTiO₃(100)", "family": "junctions of semiconductors and insulators", "design": {"substrate": "PbTiO3 Pm-3m", "film": "PdS", "fit": 1}, "method": "One abrupt interface between two stoichiometric slabs in vacuum, at 0 K, with the film strained to the substrate. Indices are on the axes of each space group's standard setting. Each crystal was relaxed beforehand in r²SCAN+rVV10 in VASP. The learned potential PET-MAD ranked its faces and endings, and with D3 chose the arrangement, and but for magnetic metals and some other magnets set the film's thinning and inner displacements and each slab's far face, which DFT holds as they are. r²SCAN+rVV10 in our DFT code (PAW, 480 eV, dipole correction) relaxed up to 6 Å on each side of the interface, and the same atoms of each slab alone, for up to three pairs of endings. The values are those of the pair with the highest work of separation less the cost of its two cuts, which is the potential's less what the bare slabs gain in DFT. Band edges are those of the unstrained bulk crystals in HSE06, plus any spin–orbit shift from r²SCAN in VASP, lined up by the atoms' potentials in each slab's middle, and followed to the interface along any field there.", "check_against_measurements": {"summary": "The valence offsets were compared with published measurements on 103 pairs, whatever face was measured, and the conduction offsets on 40, many of them derived from measured gaps. They were 0.91 and 0.93 eV off (root mean square). Half of the valence offsets were within 0.38 eV, but 19 missed by over 1 eV, and the worst by 3.9 eV. Sorted afterwards, those with a face that is said to be made neutral by a partly filled plane, or with a warning of a field, did no better than predicting no change, and those with a gap of over 6 eV were about 1.2 eV off. The work and the dipole are unchecked. About a fifth of the library was added after this comparison: most of its magnets, ordered alloys and semimetals, every crystal of over 24 atoms, and those with Pr, Nd or a noble gas.", "properties": {"valence offset": {"bar": "missed, with a mean error in a change of 0.92 eV, against a bar of 0.35 and 1.76 for predicting no change", "least_change_taken_as_resolved": "0.95 eV"}, "conduction offset": {"bar": "missed, with a mean error in a change of 0.70 eV, against a bar of 0.35 and 1.42 for predicting no change", "least_change_taken_as_resolved": "0.95 eV"}}}, "warnings": ["Nothing tests how far the two crystals would react in time, or whether this interface could be grown. Other faces, endings or oxygen contents can give very different values."], "caution": "Some of these results are doubtful; see the notes after them.", "substrate": {"formula": "PbTiO3", "space_group": "Pm-3m", "lattice_lengths_A": [3.93, 3.93, 3.93], "face": "(100)", "cells_in_the_ending": 1, "outer_planes_before_relaxing": "TiO₂, PbO at 2.0 Å", "on_the_relaxed_bare_face": "each element's outermost atom lies at a depth of 0.0 Å for O, 0.2 Å for Ti and 1.8 Å for Pb", "hse06_gap_eV": 2.71, "r2scan_rvv10_gap_without_spin_orbit_coupling_eV": 1.91, "spin_orbit_coupling_included": true, "bare_ionisation_energy_eV": 6.41, "bare_electron_affinity_eV": 3.7}, "film": {"formula": "PdS", "space_group": "P4_2/m", "lattice_lengths_A": [6.448, 6.448, 6.615], "face": "(001)", "cells_in_the_ending": 2, "outer_planes_before_relaxing": "Pd₃, Pd₂S₈ at 1.7 Å", "on_the_relaxed_bare_face": "each element's outermost atom lies at a depth of 0.0 Å for Pd and 0.3 Å for S", "note": "The lattice lengths are the unstrained crystal's, and the bare levels the strained film's.", "hse06_gap_eV": 0.88, "r2scan_rvv10_gap_without_spin_orbit_coupling_eV": 0.17, "spin_orbit_coupling_included": true, "bare_ionisation_energy_eV": 6.15, "bare_electron_affinity_eV": 5.27}, "fit": "2 cells of PdS(001) on 5 of PbTiO₃(100), with [1-10] along [012], in 77.2 Å² and 237 atoms; the film is strained by −3.6% and −3.6% in the plane and +4.0% along its normal", "values": {"valence_offset_eV": 1.16, "conduction_offset_eV": -0.67, "work_of_separation_J_per_m2": 0.99, "shortest_distance_across_A": 2.08, "interface_dipole_eV": 0.89, "alignment": "straddling (type I), with the lower conduction edge in PdS and the higher valence edge in PdS"}, "standard_errors": {}, "definitions": {"valence_offset_eV": "The film's valence edge less the substrate's.", "conduction_offset_eV": "The film's conduction edge less the substrate's.", "work_of_separation_J_per_m2": "The energy to part the interface into two relaxed slabs, with the film still strained.", "shortest_distance_across_A": "The shortest distance between an atom of the substrate and one of the film.", "interface_dipole_eV": "How far joining raises the film's levels against the substrate's, from where a common vacuum level puts them."}, "search": ["the learned potential PET-MAD, with D3's dispersion, relaxed 32 placings of 2 pairs of endings, and has a work of separation of 0.92 J/m² for this one", "PbTiO₃ ends, before relaxing and in one cell of its face, in TiO₂, PbO at 2.0 Å", "PdS(001) is made neutral by a partly filled outer plane, and ends, before relaxing and in 2 cells of its face, in Pd₃, Pd₂S₈ at 1.7 Å"], "other_endings": ["in the same DFT with PbTiO₃ ending in PbO, TiO₂ at 2.0 Å, which ranks 0.04 J/m² behind: valence offset +0.25 eV, conduction offset −1.58 eV, dipole +1.16 eV and work of separation 0.95 J/m², with a bare ionisation energy of 5.24 eV for PbTiO₃ and Pd–O nearest across (its joined cell's furthest atom, of Pd, moved 1.93 Å; less sure, for next to no gap in the joined cell, states deep in a bare slab's gap, a rearranged joined cell and a rearranged bare slab)"], "bonding": "shortest distance across 2.08 Å (Pd–O, the film's atom first); contacts within 1.17 times their covalent radii and 0.7 Å of both atoms' shortest: Pd–O 5.2 per nm² at 2.08–2.30 Å, S–Ti 2.6 per nm² at 2.72–2.87 Å, Pd–Ti 3.9 per nm² at 2.81–3.26 Å", "structure": {"cell_A": [[3.93, 7.859, 0.0], [-7.859, 3.93, 0.0], [0.0, 0.0, 57.6]], "symbols": "Pb O Ti O O Pb O Ti O O Pb O Ti O O Pb O Ti O O Pb O Ti O O Pb O Ti O O Pb O Ti O O Pb O Ti O O Pb O Ti O O Pb O Ti O O Pb O Ti O O Pb O Ti O O Pb O Ti O O Pb O Ti O O Pb O Ti O O Pb O Ti O O Pb O Ti O O Pb O Ti O O Pb O Ti O O Pb O Ti O O Pb O Ti O O Pb O Ti O O Pb O Ti O O Pb O Ti O O Pb O Ti O O Pd Pd Pd S S S S Pd Pd S S S S Pd Pd Pd Pd Pd Pd S S S S Pd Pd S S S S Pd Pd Pd Pd Pd Pd S S S S Pd Pd S S S S Pd Pd Pd Pd Pd Pd S S S S Pd Pd S S S S Pd Pd Pd Pd Pd Pd S S S S Pd Pd S S S S Pd Pd Pd Pd Pd Pd S S S S Pd Pd S S S S Pd Pd Pd Pd Pd Pd S S S S Pd Pd S S S S Pd Pd Pd", "substrate_atoms": 125, "positions_from_the_learned_potential_A": [[-3.49, 3.98, 7.29], [-2.1, 5.89, 7.28], [-1.84, 5.92, 9.15], [-3.97, 5.86, 9.2], [-2.09, 3.92, 9.16], [-3.72, 3.96, 11.21], [-2.05, 5.88, 11.17], [-1.96, 5.89, 13.13], [-3.93, 5.89, 13.13], [-1.96, 3.93, 13.13], [-3.93, 3.93, 15.1], [-1.96, 5.89, 15.1], [-1.96, 5.89, 17.06], [-3.93, 5.89, 17.06], [-1.96, 3.93, 17.06], [-3.93, 3.93, 19.03], [-1.96, 5.89, 19.03], [-1.95, 5.99, 20.96], [-3.94, 5.82, 21.02], [-1.99, 3.89, 20.98], [-3.87, 4.12, 22.88], [-1.95, 5.83, 22.99], [-1.98, 6.04, 24.87], [-3.93, 5.87, 24.75], [-1.9, 3.83, 24.99], [-3.49, 7.91, 7.29], [-2.1, 9.82, 7.28], [-1.84, 9.85, 9.15], [-3.97, 9.79, 9.2], [-2.09, 7.85, 9.16], [-3.72, 7.89, 11.21], [-2.05, 9.81, 11.17], [-1.96, 9.82, 13.13], [-3.93, 9.82, 13.13], [-1.96, 7.86, 13.13], [-3.93, 7.86, 15.1], [-1.96, 9.82, 15.1], [-1.96, 9.82, 17.06], [-3.93, 9.82, 17.06], [-1.96, 7.86, 17.06], [-3.93, 7.86, 19.03], [-1.96, 9.82, 19.03], [-1.91, 9.88, 20.95], [-3.95, 9.79, 20.99], [-1.98, 7.83, 20.97], [-4.0, 8.02, 23.14], [-2.0, 9.84, 22.95], [-1.74, 9.76, 24.78], [-4.01, 9.82, 24.86], [-1.99, 7.86, 24.91], [-7.42, 3.98, 7.29], [-6.03, 5.89, 7.28], [-5.77, 5.92, 9.15], [-0.04, 1.93, 9.2], [-6.02, 3.92, 9.16], [-7.65, 3.96, 11.21], [-5.98, 5.88, 11.17], [-5.89, 5.89, 13.13], [0.0, 1.96, 13.13], [-5.89, 3.93, 13.13], [0.0, 0.0, 15.1], [-5.89, 5.89, 15.1], [-5.89, 5.89, 17.06], [0.0, 1.96, 17.06], [-5.89, 3.93, 17.06], [0.0, 0.0, 19.03], [-5.89, 5.89, 19.03], [-5.91, 5.95, 20.96], [-0.01, 1.91, 20.94], [-5.9, 3.89, 20.95], [-7.78, 3.89, 23.08], [-5.95, 5.76, 22.95], [-6.01, 5.97, 24.81], [-0.01, 1.83, 24.91], [-5.82, 3.89, 25.01], [0.44, 3.98, 7.29], [1.83, 5.89, 7.28], [2.09, 5.92, 9.15], [-0.04, 5.86, 9.2], [1.84, 3.92, 9.16], [0.21, 3.96, 11.21], [1.88, 5.88, 11.17], [1.96, 5.89, 13.13], [-0.0, 5.89, 13.13], [1.96, 3.93, 13.13], [0.0, 3.93, 15.1], [1.96, 5.89, 15.1], [1.96, 5.89, 17.06], [-0.0, 5.89, 17.06], [1.96, 3.93, 17.06], [0.0, 3.93, 19.03], [1.96, 5.89, 19.03], [2.03, 5.93, 20.97], [-0.03, 5.84, 20.99], [-5.91, 7.82, 21.0], [0.04, 4.16, 22.99], [1.88, 5.85, 22.98], [2.01, 6.01, 25.0], [-0.05, 5.81, 24.91], [-5.93, 7.78, 24.82], [0.44, 7.91, 7.29], [-2.1, 1.96, 7.28], [-1.84, 1.99, 9.15], [-0.04, 9.79, 9.2], [1.84, 7.85, 9.16], [0.21, 7.89, 11.21], [-2.05, 1.95, 11.17], [-1.96, 1.96, 13.13], [-0.0, 9.82, 13.13], [1.96, 7.86, 13.13], [0.0, 7.86, 15.1], [-1.96, 1.96, 15.1], [-1.96, 1.96, 17.06], [-0.0, 9.82, 17.06], [1.96, 7.86, 17.06], [0.0, 7.86, 19.03], [-1.96, 1.96, 19.03], [-1.91, 2.03, 20.94], [-0.01, 9.77, 20.99], [1.91, 7.82, 21.01], [0.18, 7.86, 22.9], [-1.97, 1.92, 22.96], [-1.91, 1.97, 24.78], [0.04, 9.76, 24.88], [1.9, 7.81, 24.86], [-6.59, 3.7, 49.25], [-1.72, 8.38, 50.32], [-0.68, 5.57, 49.25], [-6.35, 5.96, 48.86], [-3.1, 9.3, 48.85], [-0.22, 7.83, 48.8], [-0.91, 3.31, 48.88], [-2.59, 1.73, 48.77], [-4.67, 7.54, 48.78], [-4.39, 3.18, 48.54], [3.03, 8.07, 48.51], [1.5, 5.12, 48.52], [-2.88, 6.07, 48.52], [2.27, 6.59, 46.91], [0.57, 1.15, 46.86], [-1.93, 10.05, 46.89], [-3.64, 4.62, 46.92], [-1.41, 7.05, 46.87], [0.03, 4.17, 46.88], [3.04, 8.07, 45.32], [-4.41, 3.13, 45.34], [-2.86, 6.1, 45.33], [1.49, 5.11, 45.33], [-2.65, 1.67, 45.17], [-4.61, 7.57, 45.17], [-3.15, 9.34, 45.03], [-6.07, 5.81, 45.02], [-1.2, 3.44, 45.02], [-0.19, 7.76, 45.02], [0.29, 2.66, 43.46], [-5.23, 4.27, 43.46], [-4.0, 10.86, 43.46], [-1.67, 8.56, 43.46], [0.66, 6.24, 43.46], [-2.04, 4.97, 43.46], [-6.07, 5.79, 41.9], [-3.17, 9.34, 41.89], [-0.18, 7.76, 41.9], [-1.2, 3.45, 41.89], [-2.65, 1.67, 41.74], [-4.62, 7.56, 41.74], [-4.43, 3.12, 41.59], [3.05, 8.08, 41.58], [1.47, 5.09, 41.59], [-2.84, 6.11, 41.58], [2.26, 6.58, 40.02], [-7.22, 4.99, 40.02], [-2.01, 10.14, 40.02], [-3.63, 4.62, 40.02], [-1.32, 6.95, 40.02], [-0.05, 4.25, 40.02], [3.05, 8.08, 38.46], [-4.42, 3.12, 38.46], [-2.84, 6.11, 38.46], [1.47, 5.08, 38.46], [-2.65, 1.67, 38.3], [-4.61, 7.56, 38.3], [-3.17, 9.34, 38.15], [-6.07, 5.79, 38.15], [-1.2, 3.45, 38.15], [-0.17, 7.76, 38.15], [0.29, 2.66, 36.58], [-5.23, 4.27, 36.58], [-4.0, 10.86, 36.58], [-1.67, 8.56, 36.58], [0.66, 6.24, 36.58], [-2.04, 4.97, 36.58], [-6.07, 5.79, 35.02], [-3.17, 9.34, 35.02], [-0.18, 7.76, 35.02], [-1.2, 3.45, 35.02], [-2.65, 1.67, 34.86], [-4.62, 7.56, 34.86], [-4.43, 3.12, 34.71], [3.05, 8.08, 34.71], [1.47, 5.09, 34.71], [-2.84, 6.11, 34.71], [2.26, 6.58, 33.14], [-7.22, 4.99, 33.15], [-2.01, 10.14, 33.14], [-3.63, 4.62, 33.14], [-1.32, 6.95, 33.15], [-0.05, 4.25, 33.14], [3.03, 8.1, 31.61], [-4.44, 3.13, 31.58], [-2.84, 6.11, 31.57], [1.47, 5.09, 31.56], [-2.67, 1.68, 31.42], [-4.62, 7.55, 31.47], [-3.15, 9.3, 31.31], [-6.08, 5.81, 31.28], [-1.22, 3.46, 31.28], [-0.14, 7.72, 31.24], [0.27, 2.64, 29.72], [-5.26, 4.3, 29.74], [-4.14, 10.76, 29.79], [-1.67, 8.47, 29.71], [0.68, 6.23, 29.61], [-2.1, 4.92, 29.67], [-6.21, 5.74, 28.07], [-3.29, 9.21, 28.3], [-0.29, 7.65, 28.04], [-1.26, 3.32, 28.21], [-2.73, 1.54, 27.97], [-4.74, 7.5, 27.9], [-4.53, 3.04, 27.95], [2.93, 7.86, 27.86], [1.43, 5.17, 27.58], [-2.93, 6.0, 27.7], [-2.67, 10.78, 26.88], [-4.1, 4.56, 26.38], [-0.39, 4.36, 26.45]], "relaxed_positions_A": [[-3.49, 3.98, 7.29], [-2.1, 5.89, 7.28], [-1.84, 5.92, 9.15], [-3.97, 5.86, 9.2], [-2.09, 3.92, 9.16], [-3.72, 3.96, 11.21], [-2.05, 5.88, 11.17], [-1.96, 5.89, 13.13], [-3.93, 5.89, 13.13], [-1.96, 3.93, 13.13], [-3.93, 3.93, 15.1], [-1.96, 5.89, 15.1], [-1.96, 5.89, 17.06], [-3.93, 5.89, 17.06], [-1.96, 3.93, 17.06], [-3.93, 3.93, 19.03], [-1.96, 5.89, 19.03], [-1.96, 5.99, 20.98], [-3.94, 5.82, 21.0], [-1.98, 3.89, 20.97], [-3.91, 4.13, 22.92], [-1.93, 5.84, 22.98], [-1.98, 6.09, 24.9], [-3.92, 5.87, 24.73], [-1.9, 3.82, 25.0], [-3.49, 7.91, 7.29], [-2.1, 9.82, 7.28], [-1.84, 9.85, 9.15], [-3.97, 9.79, 9.2], [-2.09, 7.85, 9.16], [-3.72, 7.89, 11.21], [-2.05, 9.81, 11.17], [-1.96, 9.82, 13.13], [-3.93, 9.82, 13.13], [-1.96, 7.86, 13.13], [-3.93, 7.86, 15.1], [-1.96, 9.82, 15.1], [-1.96, 9.82, 17.06], [-3.93, 9.82, 17.06], [-1.96, 7.86, 17.06], [-3.93, 7.86, 19.03], [-1.96, 9.82, 19.03], [-1.95, 9.88, 20.96], [-3.93, 9.78, 20.98], [-1.97, 7.83, 20.96], [-4.02, 8.03, 23.12], [-1.98, 9.8, 22.98], [-1.87, 9.9, 24.8], [-3.95, 9.81, 24.9], [-1.97, 7.86, 24.92], [-7.42, 3.98, 7.29], [-6.03, 5.89, 7.28], [-5.77, 5.92, 9.15], [-0.04, 1.93, 9.2], [-6.02, 3.92, 9.16], [-7.65, 3.96, 11.21], [-5.98, 5.88, 11.17], [-5.89, 5.89, 13.13], [0.0, 1.96, 13.13], [-5.89, 3.93, 13.13], [0.0, 0.0, 15.1], [-5.89, 5.89, 15.1], [-5.89, 5.89, 17.06], [0.0, 1.96, 17.06], [-5.89, 3.93, 17.06], [0.0, 0.0, 19.03], [-5.89, 5.89, 19.03], [-5.92, 5.96, 20.95], [-0.01, 1.89, 20.95], [-5.89, 3.88, 20.96], [-7.9, 3.99, 23.01], [-5.95, 5.77, 22.94], [-6.03, 5.97, 24.77], [-0.0, 1.81, 24.91], [-5.74, 3.89, 24.95], [0.44, 3.98, 7.29], [1.83, 5.89, 7.28], [2.09, 5.92, 9.15], [-0.04, 5.86, 9.2], [1.84, 3.92, 9.16], [0.21, 3.96, 11.21], [1.88, 5.88, 11.17], [1.96, 5.89, 13.13], [0.0, 5.89, 13.13], [1.96, 3.93, 13.13], [0.0, 3.93, 15.1], [1.96, 5.89, 15.1], [1.96, 5.89, 17.06], [0.0, 5.89, 17.06], [1.96, 3.93, 17.06], [0.0, 3.93, 19.03], [1.96, 5.89, 19.03], [1.99, 5.96, 21.0], [-0.01, 5.84, 20.98], [-5.9, 7.81, 20.98], [0.02, 4.17, 23.01], [1.95, 5.83, 22.98], [2.07, 6.0, 25.05], [-0.02, 5.78, 24.88], [-5.89, 7.78, 24.82], [0.44, 7.91, 7.29], [-2.1, 1.96, 7.28], [-1.84, 1.99, 9.15], [-0.04, 9.79, 9.2], [1.84, 7.85, 9.16], [0.21, 7.89, 11.21], [-2.05, 1.95, 11.17], [-1.96, 1.96, 13.13], [0.0, 9.82, 13.13], [1.96, 7.86, 13.13], [0.0, 7.86, 15.1], [-1.96, 1.96, 15.1], [-1.96, 1.96, 17.06], [0.0, 9.82, 17.06], [1.96, 7.86, 17.06], [0.0, 7.86, 19.03], [-1.96, 1.96, 19.03], [-1.96, 2.04, 20.95], [-0.0, 9.77, 20.98], [1.96, 7.82, 21.0], [0.08, 7.91, 23.06], [-1.97, 1.91, 22.97], [-1.99, 1.98, 24.81], [0.01, 9.74, 24.88], [1.9, 7.79, 24.83], [-6.61, 3.65, 49.24], [-1.74, 8.33, 50.31], [-0.7, 5.52, 49.23], [-6.37, 5.91, 48.85], [-3.12, 9.25, 48.83], [-0.24, 7.78, 48.79], [-0.93, 3.25, 48.86], [-2.61, 1.68, 48.75], [-4.69, 7.49, 48.76], [-4.41, 3.13, 48.52], [3.01, 8.02, 48.49], [1.48, 5.07, 48.5], [-2.9, 6.02, 48.51], [2.25, 6.54, 46.9], [0.55, 1.1, 46.85], [-1.94, 10.0, 46.88], [-3.65, 4.57, 46.91], [-1.43, 6.99, 46.85], [0.01, 4.12, 46.86], [3.02, 8.01, 45.31], [-4.43, 3.08, 45.32], [-2.88, 6.05, 45.32], [1.47, 5.06, 45.31], [-2.67, 1.62, 45.15], [-4.63, 7.52, 45.15], [-3.17, 9.29, 45.01], [-6.09, 5.76, 45.0], [-1.21, 3.39, 45.01], [-0.21, 7.71, 45.0], [0.28, 2.61, 43.44], [-5.25, 4.22, 43.44], [-4.02, 10.81, 43.44], [-1.69, 8.5, 43.44], [0.65, 6.19, 43.44], [-2.06, 4.91, 43.44], [-6.09, 5.74, 41.88], [-3.19, 9.29, 41.88], [-0.19, 7.71, 41.88], [-1.22, 3.4, 41.88], [-2.67, 1.62, 41.72], [-4.63, 7.51, 41.72], [-4.44, 3.07, 41.57], [3.03, 8.03, 41.57], [1.45, 5.03, 41.57], [-2.86, 6.06, 41.57], [2.24, 6.53, 40.0], [-7.24, 4.94, 40.01], [-2.03, 10.09, 40.0], [-3.65, 4.56, 40.0], [-1.34, 6.9, 40.01], [-0.07, 4.2, 40.0], [3.03, 8.03, 38.44], [-4.44, 3.07, 38.44], [-2.86, 6.06, 38.44], [1.45, 5.03, 38.44], [-2.67, 1.62, 38.28], [-4.63, 7.51, 38.28], [-3.19, 9.29, 38.13], [-6.09, 5.74, 38.13], [-1.22, 3.4, 38.13], [-0.19, 7.71, 38.13], [0.28, 2.61, 36.57], [-5.25, 4.22, 36.57], [-4.02, 10.81, 36.56], [-1.69, 8.5, 36.57], [0.65, 6.19, 36.57], [-2.06, 4.91, 36.56], [-6.09, 5.74, 35.0], [-3.19, 9.29, 35.0], [-0.19, 7.71, 35.0], [-1.22, 3.4, 35.0], [-2.67, 1.62, 34.85], [-4.63, 7.51, 34.85], [-4.44, 3.07, 34.69], [3.03, 8.03, 34.69], [1.45, 5.03, 34.69], [-2.86, 6.06, 34.69], [2.24, 6.53, 33.13], [-7.24, 4.94, 33.13], [-2.03, 10.09, 33.13], [-3.65, 4.56, 33.13], [-1.34, 6.9, 33.13], [-0.07, 4.2, 33.13], [3.02, 8.02, 31.56], [-4.44, 3.06, 31.6], [-2.86, 6.07, 31.56], [1.44, 5.04, 31.54], [-2.68, 1.61, 31.4], [-4.63, 7.52, 31.48], [-3.15, 9.25, 31.26], [-6.09, 5.77, 31.32], [-1.26, 3.42, 31.28], [-0.17, 7.66, 31.2], [0.26, 2.6, 29.75], [-5.13, 4.31, 29.82], [-4.19, 10.66, 29.75], [-1.67, 8.45, 29.66], [0.67, 6.19, 29.58], [-2.1, 4.91, 29.66], [-6.13, 5.73, 28.19], [-3.24, 9.21, 28.14], [-0.23, 7.66, 28.01], [-1.22, 3.32, 28.2], [-2.64, 1.55, 27.98], [-4.7, 7.47, 27.74], [-4.4, 3.1, 27.99], [2.87, 7.74, 27.78], [1.41, 5.09, 27.54], [-2.85, 6.02, 27.63], [-2.73, 11.39, 27.47], [-4.08, 4.6, 26.37], [-0.39, 4.33, 26.42]], "largest_force_eV_per_A": 0.064}, "notes_on_the_results": {"warnings": ["Alone, the slab of PdS has states deep in its gap, as a face that isn't fully reconstructed does. Its bare levels, the dipole and the work may therefore be far from a real surface's, and so may the line-up where the crystals hardly bond.", "The joined cell has next to no gap in r²SCAN, so the offsets depend on how the states there are filled.", "The joined cell has rearranged, moving an atom of Pd in PdS by 1.9 Å, and another search could end elsewhere.", "Alone, the slab of PdS has rearranged, moving an atom of Pd by 2.0 Å, much as in the joined cell. Its bare levels are that slab's, and the work is measured against it."]}, "run_times": ["structure search with the learned potential PET-MAD and D3 (237 atoms): 828 s on 16 vCPUs (AMD EPYC).", "r²SCAN+rVV10 potentials and edges of a bulk crystal in our DFT code, 2 runs (5 to 16 atoms): 7 to 8 s each on 16 vCPUs (AMD EPYC, Intel Xeon).", "HSE06 band edges of a bulk crystal in our DFT code, 2 runs (5 to 16 atoms): 5 to 10 s each on 16 vCPUs (AMD EPYC).", "r²SCAN+rVV10 relaxation of a slab in our DFT code, 5 runs (112 to 237 atoms): 95 to 1,675 s each on 16 vCPUs (Intel Xeon).", "r²SCAN+rVV10 single point of a slab in our DFT code, 2 runs (237 atoms): 545 to 657 s each on 60 vCPUs (Intel Xeon).", "r²SCAN+rVV10 single point of a slab in our DFT code, 3 runs (112 to 125 atoms): 271 to 382 s each on 16 vCPUs (Intel Xeon)."]}